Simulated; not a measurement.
{"material": "Pm-3n Nb₃Te(110) on Im-3 CoSb₃(110)", "family": "metals on semiconductors and insulators", "design": {"substrate": "CoSb3", "film": "Nb3Te", "fit": 1}, "method": "One abrupt interface between two stoichiometric slabs in vacuum, at 0 K, with the film strained to the substrate. Indices are on the axes of each space group's standard setting. Each crystal was relaxed beforehand in r²SCAN+rVV10 in VASP. The learned potential PET-MAD ranked its faces and endings, and with D3 chose the arrangement, and but for magnetic metals and some other magnets set the film's thinning and inner displacements and each slab's far face, which DFT holds as they are. r²SCAN+rVV10 in our DFT code (PAW, 480 eV, dipole correction) relaxed up to 6 Å on each side of the interface, and the same atoms of each slab alone, for up to three pairs of endings. The values are those of the pair whose joined cell has the lowest energy in that DFT, once their unlike far faces are allowed for. The joined cells have the same atoms, and what one far face costs more than another is taken from single points of the same method, on slabs as wide as one repeat of the ending, which have those far faces, as the potential relaxed them, under the same top. A pair whose interface has other shares of the elements can't be compared in that way. It is placed by its work of separation less the cost of its two cuts, which is the potential's with the bare slabs' gain in DFT taken off, against a pair that differs from it in nothing else, and where two do, against the one that puts it further forward. Band edges are those of the unstrained bulk crystals in HSE06, plus any spin–orbit shift, lined up by the atoms' potentials in each slab's middle, and followed to the interface along any field there. The spin–orbit shifts of CoSb₃ are from r²SCAN in VASP.", "check_against_measurements": {"summary": "The barriers were compared with published measurements on 249 pairs, whatever face was measured and with a pair's two barriers related by its measured gap, and were 0.45 eV off for electrons and 0.53 for holes (root mean square), with the largest misses on wide gaps. Their differences between two substrates under one metal beat predicting none, though for electrons only narrowly without the gaps of over 5 eV, but those between two metals on one substrate didn't: they were 0.44 eV off against 0.38, though 70% of those measured at 0.2 eV or more had the right sign. The works were compared with those of 62 pairs, mostly from liquid drops on ceramics or glass and then raised by 28% (the median by which the solid metals' calculated surface energies exceed their liquids' measured surface tensions), and were 0.76 J/m² too high on average, most of all on nitrides, SiC and diamond, and their differences were worse than predicting none (1.04 against 0.54 J/m²). The dipole is unchecked. Where two metals' barriers were calculated to differ by 0.65 eV or more, the measured difference was typically a third of that, so a ranking of metals is the calculation's, and may not hold in real contacts. The 25 electron barriers that were calculated at 0.6 eV or less, with 1.5 eV or more for holes, were 0.5 eV too low on average. About a fifth of the library was added after this comparison: most of its magnets, ordered alloys and semimetals, every crystal of over 24 atoms, and those with Pr, Nd or a noble gas. Eleven electron barriers with those metals, seven of them Cr's, were then 0.77 eV off, or 0.43 without Cr on BN, which was 2.2 eV too low. Three more were stopped unfinished.", "properties": {"electron barrier": {"bar": "missed, with an error in a change of substrate of 0.63 eV, against a bar of 0.40 and 1.31 for predicting no change", "least_change_taken_as_resolved": "0.65 eV"}, "hole barrier": {"bar": "missed, with an error in a change of substrate of 0.80 eV, against a bar of 0.40 and 1.71 for predicting no change", "least_change_taken_as_resolved": "0.8 eV"}}, "failed": {"a barrier's change between two metals on one substrate": "an error of 0.44 eV, against a bar of 0.40 and 0.38 for predicting no change", "work of separation": "an error in a change of 1.04 J/m², against a bar of 0.45 and 0.54 for predicting no change"}}, "known_limit": "Against measurements of liquid metals on crystals with a gap, this method's works of separation did worse than predicting no change. They are those of ideal, clean faces, and can be many times the measured ones, above all on diamond, SiC and nitrides.", "warnings": ["Nothing tests how far the two crystals would react in time, or whether this interface could be grown. Other faces, endings or oxygen contents can give very different values."], "caution": "Some of these results are doubtful; see the notes after them.", "substrate": {"formula": "CoSb3", "space_group": "Im-3", "lattice_lengths_A": [9.019, 9.019, 9.019], "face": "(110)", "cells_in_the_ending": 1, "outer_planes_before_relaxing": "Co, Sb₃ at 1.0 Å, Sb₂ at 2.1 Å (the cut goes through a plane of Co₂, and leaves it partly filled, with Co)", "on_the_relaxed_bare_face": "each element's outermost atom lies at a depth of 0.0 Å for Co and 0.6 Å for Sb", "hse06_gap_eV": 0.76, "r2scan_rvv10_gap_without_spin_orbit_coupling_eV": 0.49, "spin_orbit_coupling_included": true, "bare_ionisation_energy_eV": 4.52, "bare_electron_affinity_eV": 3.76}, "film": {"formula": "Nb3Te", "space_group": "Pm-3n", "lattice_lengths_A": [5.254, 5.254, 5.254], "face": "(110)", "cells_in_the_ending": 1, "outer_planes_before_relaxing": "Nb₂, Nb₂ at 0.9 Å, Nb₂ at 1.9 Å, Te₂ at 2.8 Å", "on_the_relaxed_bare_face": "each element's outermost atom lies at a depth of 0.0 Å for Nb and 2.7 Å for Te", "note": "The lattice lengths are the unstrained crystal's, and the bare levels the strained film's.", "bare_work_function_eV": 3.62}, "fit": "3 cells of Nb₃Te(110) on 2 of CoSb₃(110), with [1-11] along [001], in 115.0 Å² and 224 atoms; the film is strained by −0.9% and −0.9% in the plane and +0.8% along its normal", "values": {"electron_barrier_eV": 0.54, "hole_barrier_eV": 0.22, "work_of_separation_J_per_m2": null, "shortest_distance_across_A": 2.54, "interface_dipole_eV": null}, "standard_errors": {}, "definitions": {"electron_barrier_eV": "The substrate's conduction edge less the Fermi level.", "hole_barrier_eV": "The Fermi level less the substrate's valence edge.", "work_of_separation_J_per_m2": "The energy to part the interface into two relaxed slabs, with the film still strained.", "shortest_distance_across_A": "The shortest distance between an atom of the substrate and one of the film.", "interface_dipole_eV": "How far joining raises the film's levels against the substrate's, from where a common vacuum level puts them."}, "search": ["CoSb₃ ends, before relaxing and in one cell of its face, in Co, Sb₃ at 1.0 Å, Sb₂ at 2.1 Å (the cut goes through a plane of Co₂, and leaves it partly filled, with Co)", "Nb₃Te ends, before relaxing and in one cell of its face, in Nb₂, Nb₂ at 0.9 Å, Nb₂ at 1.9 Å, Te₂ at 2.8 Å"], "other_endings": null, "bonding": "shortest distance across 2.54 Å (Nb–Co, the film's atom first); contacts within 1.17 times their covalent radii and 0.7 Å of both atoms' shortest: Nb–Co 6.1 per nm² at 2.54–2.84 Å, Nb–Sb 27.8 per nm² at 2.69–3.24 Å", "structure": {"cell_A": [[5.207, 7.364, 0.0], [-10.415, 7.364, 0.0], [0.0, 0.0, 53.76]], "symbols": "Co Sb Sb Sb Sb Sb Sb Co Co Sb Sb Sb Sb Sb Sb Co Co Sb Sb Sb Sb Sb Sb Co Co Sb Sb Sb Sb Sb Sb Co Co Sb Sb Sb Sb Sb Sb Co Co Sb Sb Sb Sb Sb Sb Co Co Sb Sb Sb Sb Sb Sb Co Co Sb Sb Sb Sb Sb Sb Co Co Sb Sb Sb Sb Sb Sb Co Co Sb Sb Sb Sb Sb Sb Co Co Sb Sb Sb Sb Sb Sb Co Co Sb Sb Sb Sb Sb Sb Co Co Sb Sb Sb Sb Sb Sb Co Co Sb Sb Sb Sb Sb Sb Co Co Sb Sb Sb Sb Sb Sb Co Co Sb Sb Sb Sb Sb Sb Co Te Te Nb Nb Nb Nb Nb Nb Te Te Nb Nb Nb Nb Nb Nb Te Te Nb Nb Nb Nb Nb Nb Te Te Nb Nb Nb Nb Nb Nb Te Te Nb Nb Nb Nb Nb Nb Te Te Nb Nb Nb Nb Nb Nb Te Te Nb Nb Nb Nb Nb Nb Te Te Nb Nb Nb Nb Nb Nb Te Te Nb Nb Nb Nb Nb Nb Te Te Nb Nb Nb Nb Nb Nb Te Te Nb Nb Nb Nb Nb Nb Te Te Nb Nb Nb Nb Nb Nb", "substrate_atoms": 128, "positions_from_the_learned_potential_A": [[-6.56, 7.43, 7.05], [-7.86, 9.31, 7.77], [-6.03, 11.58, 7.83], [0.07, 5.48, 7.84], [-5.14, 7.42, 8.96], [-3.62, 9.86, 8.95], [-1.63, 6.69, 9.85], [-6.48, 12.87, 9.96], [1.28, 1.85, 9.94], [1.73, 4.32, 10.0], [-5.28, 10.99, 11.07], [-6.93, 8.63, 11.01], [0.05, 5.49, 12.03], [0.03, 1.81, 12.12], [3.52, 6.73, 12.14], [-1.3, 3.68, 13.16], [-6.51, 7.36, 13.16], [-5.25, 12.92, 14.17], [-8.72, 8.0, 14.17], [-5.25, 9.23, 14.27], [0.04, 3.74, 15.29], [1.69, 6.08, 15.29], [-6.9, 10.4, 16.3], [1.3, 1.84, 16.35], [3.91, 5.52, 16.35], [-3.51, 8.01, 16.39], [-0.04, 7.31, 17.41], [-1.69, 4.97, 17.41], [-5.17, 9.18, 18.42], [2.64, 5.49, 18.52], [0.91, 3.04, 18.52], [-6.51, 7.36, 19.54], [-1.3, 3.68, 19.54], [-7.85, 9.24, 20.55], [-6.12, 11.69, 20.55], [-0.04, 5.55, 20.65], [-5.17, 7.42, 21.66], [-3.51, 9.76, 21.66], [-1.69, 6.72, 22.68], [3.91, 5.52, 22.72], [1.3, 1.84, 22.72], [1.69, 4.33, 22.77], [-5.25, 10.99, 23.79], [-6.9, 8.65, 23.79], [0.04, 5.5, 24.8], [0.04, 1.81, 24.9], [3.51, 6.72, 24.9], [-1.3, 3.68, 25.91], [-6.51, 7.36, 25.91], [-5.23, 12.91, 26.93], [-8.72, 7.95, 26.87], [-5.31, 9.28, 27.02], [0.07, 3.66, 27.99], [1.77, 5.86, 27.76], [-7.05, 10.47, 29.01], [-9.13, 9.09, 28.99], [3.83, 5.59, 29.06], [-3.57, 8.23, 29.13], [-0.48, 7.79, 30.79], [-1.64, 4.78, 30.19], [-6.52, 10.42, 31.89], [1.84, 5.85, 30.82], [0.55, 1.86, 31.3], [-1.31, 3.35, 32.23], [1.25, 7.43, 7.05], [-0.05, 9.31, 7.77], [-3.43, 4.22, 7.83], [-7.74, 5.48, 7.84], [2.67, 7.42, 8.96], [-1.02, 2.5, 8.95], [-9.44, 6.69, 9.85], [-3.87, 5.5, 9.96], [-1.32, 9.21, 9.94], [-6.08, 4.32, 10.0], [-2.68, 3.63, 11.07], [0.88, 8.63, 11.01], [-2.55, 12.85, 12.03], [-2.57, 9.17, 12.12], [-4.29, 6.73, 12.14], [-3.91, 11.05, 13.16], [1.3, 7.36, 13.16], [-2.64, 5.55, 14.17], [-0.91, 8.0, 14.17], [2.57, 9.23, 14.27], [-2.57, 11.1, 15.29], [-6.12, 6.08, 15.29], [0.91, 10.4, 16.3], [-1.3, 9.21, 16.35], [-3.91, 5.52, 16.35], [4.3, 8.01, 16.39], [-7.85, 7.31, 17.41], [-4.3, 12.33, 17.41], [-2.57, 1.81, 18.42], [-5.17, 5.49, 18.52], [-1.69, 10.41, 18.52], [1.3, 7.36, 19.54], [-3.91, 11.05, 19.54], [-0.04, 9.24, 20.55], [-3.51, 4.32, 20.55], [-2.64, 12.91, 20.65], [2.64, 7.42, 21.66], [-0.91, 2.4, 21.66], [-4.3, 14.09, 22.68], [-3.91, 5.52, 22.72], [-1.3, 9.21, 22.72], [-6.12, 4.33, 22.77], [-2.64, 3.62, 23.79], [0.91, 8.65, 23.79], [-7.77, 5.5, 24.8], [-2.57, 9.17, 24.9], [-4.3, 6.72, 24.9], [-3.91, 11.05, 25.91], [1.3, 7.36, 25.91], [-2.63, 5.59, 26.98], [-0.9, 7.98, 26.96], [-2.77, 1.97, 26.99], [-2.5, 11.12, 28.0], [-6.06, 6.08, 28.06], [-4.43, 3.2, 29.05], [-1.31, 9.23, 29.0], [-3.83, 5.62, 29.23], [4.18, 8.03, 28.93], [-7.7, 7.25, 30.12], [-4.47, 12.6, 30.32], [2.4, 9.04, 31.08], [-4.06, 6.88, 31.78], [-1.26, 10.77, 31.8], [-3.2, 10.43, 30.34], [-1.34, 10.61, 46.71], [-3.95, 6.89, 46.71], [-3.94, 9.76, 45.71], [-6.55, 7.75, 45.72], [-5.25, 5.07, 44.77], [-2.64, 5.07, 44.77], [-3.94, 7.87, 43.93], [-6.55, 9.64, 43.93], [-6.54, 6.91, 42.96], [-3.94, 3.23, 42.96], [-3.94, 5.99, 42.04], [-1.34, 11.51, 42.04], [-5.25, 8.75, 41.11], [-2.64, 8.75, 41.11], [-3.94, 4.15, 40.18], [-6.55, 5.99, 40.18], [-1.34, 10.59, 39.24], [-3.95, 6.91, 39.24], [-3.94, 9.68, 38.3], [-6.55, 7.83, 38.3], [-5.24, 5.07, 37.38], [-2.64, 5.08, 37.38], [-3.93, 7.82, 36.43], [-6.55, 9.68, 36.43], [-6.55, 6.89, 35.53], [-3.96, 3.26, 35.48], [-3.94, 5.94, 34.52], [-1.35, 11.57, 34.55], [-5.25, 8.72, 33.76], [-2.63, 8.76, 33.61], [-3.8, 4.09, 32.55], [-6.69, 6.22, 32.72], [-1.34, 3.25, 46.71], [1.26, 6.89, 46.71], [1.26, 9.76, 45.71], [-1.34, 7.75, 45.72], [-0.04, 5.07, 44.77], [2.56, 5.07, 44.77], [1.27, 7.87, 43.93], [-1.34, 9.64, 43.93], [-1.34, 6.91, 42.96], [1.26, 3.23, 42.96], [1.26, 5.99, 42.04], [-1.34, 4.15, 42.04], [-0.04, 8.75, 41.11], [2.57, 8.75, 41.11], [1.26, 4.15, 40.18], [-1.34, 5.99, 40.18], [-1.34, 3.23, 39.24], [1.26, 6.91, 39.24], [1.26, 9.68, 38.3], [-1.34, 7.83, 38.3], [-0.04, 5.09, 37.38], [2.56, 5.07, 37.39], [1.26, 7.83, 36.44], [-1.33, 9.68, 36.41], [-1.33, 6.94, 35.48], [1.27, 3.26, 35.55], [1.27, 6.01, 34.5], [-1.34, 4.2, 34.61], [-0.01, 8.78, 33.59], [2.58, 8.76, 33.82], [1.26, 4.05, 32.8], [-1.31, 6.03, 32.73], [-6.55, 10.61, 46.71], [-9.15, 6.89, 46.71], [1.26, 2.4, 45.71], [3.87, 7.75, 45.72], [-5.25, 12.44, 44.77], [-2.64, 12.44, 44.77], [-9.15, 7.87, 43.93], [-1.34, 2.27, 43.93], [3.87, 6.91, 42.96], [-3.94, 10.59, 42.96], [-3.94, 13.36, 42.04], [-6.55, 11.51, 42.04], [-0.04, 1.39, 41.11], [-7.85, 8.75, 41.11], [-3.94, 11.51, 40.18], [3.87, 5.99, 40.18], [-6.55, 10.59, 39.24], [-9.15, 6.91, 39.24], [1.26, 2.31, 38.3], [3.86, 7.83, 38.3], [-5.24, 12.42, 37.38], [-2.64, 12.43, 37.37], [-9.15, 7.82, 36.44], [-1.35, 2.32, 36.47], [3.86, 6.86, 35.52], [-3.94, 10.6, 35.51], [-3.94, 13.32, 34.51], [-6.56, 11.58, 34.53], [-0.09, 1.38, 33.85], [-7.89, 8.71, 33.74], [-3.94, 11.32, 32.73], [4.08, 6.15, 32.59]], "relaxed_positions_A": [[-6.56, 7.43, 7.05], [-7.86, 9.31, 7.77], [-6.03, 11.58, 7.83], [0.07, 5.48, 7.84], [-5.14, 7.42, 8.96], [-3.62, 9.86, 8.95], [-1.63, 6.69, 9.85], [-6.48, 12.87, 9.96], [1.28, 1.85, 9.94], [1.73, 4.32, 10.0], [-5.28, 10.99, 11.07], [-6.93, 8.63, 11.01], [0.05, 5.49, 12.03], [0.03, 1.81, 12.12], [3.52, 6.73, 12.14], [-1.3, 3.68, 13.16], [-6.51, 7.36, 13.16], [-5.25, 12.92, 14.17], [-8.72, 8.0, 14.17], [-5.25, 9.23, 14.27], [0.04, 3.74, 15.29], [1.69, 6.08, 15.29], [-6.9, 10.4, 16.3], [1.3, 1.84, 16.35], [3.91, 5.52, 16.35], [-3.51, 8.01, 16.39], [-0.04, 7.31, 17.41], [-1.69, 4.97, 17.41], [-5.17, 9.18, 18.42], [2.64, 5.49, 18.52], [0.91, 3.04, 18.52], [-6.51, 7.36, 19.54], [-1.3, 3.68, 19.54], [-7.85, 9.24, 20.55], [-6.12, 11.69, 20.55], [-0.04, 5.55, 20.65], [-5.17, 7.42, 21.66], [-3.51, 9.76, 21.66], [-1.69, 6.72, 22.68], [3.91, 5.52, 22.72], [1.3, 1.84, 22.72], [1.69, 4.33, 22.77], [-5.25, 10.99, 23.79], [-6.9, 8.65, 23.79], [0.04, 5.5, 24.8], [0.04, 1.81, 24.9], [3.51, 6.72, 24.9], [-1.3, 3.68, 25.91], [-6.51, 7.36, 25.91], [-5.22, 12.91, 26.92], [-8.72, 7.95, 26.87], [-5.33, 9.29, 27.03], [0.07, 3.65, 28.01], [1.78, 5.85, 27.76], [-7.06, 10.5, 29.01], [-9.12, 9.08, 29.0], [3.85, 5.6, 29.03], [-3.57, 8.22, 29.12], [-0.53, 7.82, 30.84], [-1.67, 4.78, 30.21], [-6.48, 10.41, 31.91], [1.83, 5.84, 30.8], [0.58, 1.84, 31.32], [-1.3, 3.34, 32.23], [1.25, 7.43, 7.05], [-0.05, 9.31, 7.77], [-3.43, 4.22, 7.83], [-7.74, 5.48, 7.84], [2.67, 7.42, 8.96], [-1.02, 2.5, 8.95], [-9.44, 6.69, 9.85], [-3.87, 5.5, 9.96], [-1.32, 9.21, 9.94], [-6.08, 4.32, 10.0], [-2.68, 3.63, 11.07], [0.88, 8.63, 11.01], [-2.55, 12.85, 12.03], [-2.57, 9.17, 12.12], [-4.29, 6.73, 12.14], [-3.91, 11.05, 13.16], [1.3, 7.36, 13.16], [-2.64, 5.55, 14.17], [-0.91, 8.0, 14.17], [2.57, 9.23, 14.27], [-2.57, 11.1, 15.29], [-6.12, 6.08, 15.29], [0.91, 10.4, 16.3], [-1.3, 9.21, 16.35], [-3.91, 5.52, 16.35], [4.3, 8.01, 16.39], [-7.85, 7.31, 17.41], [-4.3, 12.33, 17.41], [-2.57, 1.81, 18.42], [-5.17, 5.49, 18.52], [-1.69, 10.41, 18.52], [1.3, 7.36, 19.54], [-3.91, 11.05, 19.54], [-0.04, 9.24, 20.55], [-3.51, 4.32, 20.55], [-2.64, 12.91, 20.65], [2.64, 7.42, 21.66], [-0.91, 2.4, 21.66], [-4.3, 14.09, 22.68], [-3.91, 5.52, 22.72], [-1.3, 9.21, 22.72], [-6.12, 4.33, 22.77], [-2.64, 3.62, 23.79], [0.91, 8.65, 23.79], [-7.77, 5.5, 24.8], [-2.57, 9.17, 24.9], [-4.3, 6.72, 24.9], [-3.91, 11.05, 25.91], [1.3, 7.36, 25.91], [-2.61, 5.59, 26.97], [-0.91, 7.98, 26.97], [-2.76, 1.97, 27.0], [-2.53, 11.1, 28.03], [-6.06, 6.06, 28.04], [-4.43, 3.19, 29.08], [-1.32, 9.24, 29.02], [-3.82, 5.62, 29.18], [4.2, 8.02, 28.94], [-7.69, 7.23, 30.11], [-4.52, 12.62, 30.36], [2.42, 9.0, 31.11], [-4.03, 6.85, 31.82], [-1.25, 10.75, 31.78], [-3.26, 10.42, 30.41], [-1.33, 10.61, 46.75], [-3.94, 6.89, 46.75], [-3.94, 9.76, 45.76], [-6.54, 7.74, 45.76], [-5.24, 5.07, 44.81], [-2.64, 5.07, 44.81], [-3.93, 7.86, 43.98], [-6.54, 9.63, 43.98], [-6.54, 6.91, 43.0], [-3.94, 3.22, 43.0], [-3.94, 5.99, 42.09], [-1.33, 11.51, 42.09], [-5.24, 8.75, 41.15], [-2.64, 8.75, 41.15], [-3.94, 4.14, 40.22], [-6.54, 5.99, 40.22], [-1.33, 10.59, 39.28], [-3.94, 6.91, 39.28], [-3.94, 9.67, 38.34], [-6.54, 7.82, 38.34], [-5.23, 5.06, 37.41], [-2.64, 5.07, 37.41], [-3.93, 7.82, 36.46], [-6.54, 9.69, 36.46], [-6.54, 6.89, 35.56], [-3.96, 3.23, 35.53], [-3.92, 5.9, 34.55], [-1.32, 11.56, 34.56], [-5.23, 8.69, 33.78], [-2.62, 8.76, 33.61], [-3.81, 4.06, 32.53], [-6.67, 6.24, 32.72], [-1.33, 3.24, 46.75], [1.27, 6.89, 46.75], [1.27, 9.76, 45.76], [-1.33, 7.74, 45.76], [-0.03, 5.07, 44.81], [2.57, 5.07, 44.81], [1.27, 7.86, 43.98], [-1.33, 9.63, 43.98], [-1.33, 6.91, 43.0], [1.27, 3.22, 43.0], [1.27, 5.99, 42.09], [-1.33, 4.14, 42.09], [-0.03, 8.75, 41.15], [2.57, 8.75, 41.15], [1.27, 4.14, 40.22], [-1.33, 5.99, 40.22], [-1.33, 3.22, 39.28], [1.27, 6.91, 39.28], [1.27, 9.67, 38.34], [-1.34, 7.82, 38.34], [-0.03, 5.07, 37.42], [2.57, 5.07, 37.42], [1.26, 7.82, 36.49], [-1.35, 9.68, 36.45], [-1.33, 6.94, 35.5], [1.28, 3.25, 35.56], [1.25, 6.0, 34.51], [-1.34, 4.17, 34.63], [0.01, 8.78, 33.62], [2.59, 8.78, 33.85], [1.27, 4.06, 32.78], [-1.22, 6.01, 32.73], [-6.54, 10.61, 46.75], [-9.15, 6.89, 46.75], [1.27, 2.39, 45.76], [3.87, 7.74, 45.76], [-5.24, 12.43, 44.81], [-2.64, 12.43, 44.81], [-9.14, 7.86, 43.98], [-1.33, 2.27, 43.98], [3.88, 6.91, 43.0], [-3.94, 10.59, 43.0], [-3.94, 13.35, 42.09], [-6.54, 11.51, 42.09], [-0.03, 1.38, 41.15], [-7.84, 8.75, 41.15], [-3.94, 11.51, 40.22], [3.87, 5.99, 40.22], [-6.54, 10.59, 39.28], [-9.15, 6.91, 39.28], [1.27, 2.31, 38.34], [3.87, 7.82, 38.34], [-5.23, 12.42, 37.41], [-2.63, 12.42, 37.4], [-9.14, 7.81, 36.48], [-1.34, 2.33, 36.52], [3.86, 6.87, 35.55], [-3.94, 10.59, 35.53], [-3.94, 13.32, 34.52], [-6.54, 11.6, 34.53], [-0.09, 1.37, 33.88], [-7.86, 8.7, 33.75], [-3.89, 11.31, 32.75], [4.06, 6.19, 32.57]], "largest_force_eV_per_A": 0.034}, "notes_on_the_results": {"warnings": ["Alone, the slab of CoSb₃ has states deep in its gap, as a face that isn't fully reconstructed does. Its bare levels, the dipole and the work may therefore be far from a real surface's, and so may the line-up where the crystals hardly bond.", "The joined cell has rearranged, moving an atom of Co in CoSb₃ by 2.1 Å, and another search could end elsewhere.", "The crystals have begun to react or mix, and the values include that. These atoms have lost at least half of their shortest bonds to their own crystal, and are bonded to the other: 1 Sb of CoSb₃ (from Co to Nb).", "Alone, the slab of CoSb₃ has rearranged, moving an atom of Co by 2.2 Å, much as in the joined cell. Its bare levels are that slab's, and the work is measured against it.", "The pairs of endings don't all have the same shares of the elements at their interfaces. Between those that differ, the true order depends on the elements' chemical potentials, which the ranking leaves out.", "The comparison with measurements ranked the pairs of endings by their works of separation less the learned potential's costs of cutting their faces, and wasn't repeated with this ranking.", "The comparison with measurements had no search of the whole zone, and took every spin–orbit shift from r²SCAN, so it doesn't test how the edges of CoSb₃ are found here."], "why_null": "Values of work_of_separation_J_per_m2, interface_dipole_eV and other_endings that aren't known to be sound are left out."}, "run_times": ["structure search with the learned potential PET-MAD and D3 (224 atoms): 1,414 s on 16 vCPUs (AMD EPYC).", "r²SCAN+rVV10 potentials and edges of a bulk crystal in our DFT code (16 atoms): 6 s on 16 vCPUs (AMD EPYC).", "HSE06 band edges of a bulk crystal in our DFT code (16 atoms): 13 s on 16 vCPUs (AMD EPYC).", "r²SCAN+rVV10 relaxation of a slab in our DFT code, 7 runs (96 to 224 atoms): 140 to 2,042 s each on 16 vCPUs (AMD EPYC, Intel Xeon).", "r²SCAN+rVV10 single point of a slab in our DFT code, 3 runs (224 atoms): 588 to 876 s each on 60 vCPUs (Intel Xeon).", "r²SCAN+rVV10 single point of a slab in our DFT code, 4 runs (96 to 128 atoms): 231 to 689 s each on 16 vCPUs (Intel Xeon).", "r²SCAN+rVV10 single points of two or three slabs that differ in their far faces, for the ranking, in our DFT code (64 to 80 atoms): 778 s on 16 vCPUs (Intel Xeon).", "HSE06 band edges of CoSb₃, at listed points and over the zone, in our DFT code (16 atoms): 22 s on 16 vCPUs (Intel Xeon)."]}